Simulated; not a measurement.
{"material": "R-3m Ca₂Pt₃O₈(0001) on Pm-3m RbMnF₃(111)", "family": "junctions of semiconductors and insulators", "design": {"substrate": "RbMnF3", "film": "Ca2Pt3O8", "fit": 1}, "method": "One abrupt interface between two stoichiometric slabs in vacuum, at 0 K, with the film strained to the substrate. Indices are on the axes of each space group's standard setting. Each crystal was relaxed beforehand in r²SCAN+rVV10 in VASP. The learned potential PET-MAD ranked its faces and endings, and with D3 chose the arrangement, and but for magnetic metals and some other magnets set the film's thinning and inner displacements and each slab's far face, which DFT holds as they are. r²SCAN+rVV10 in our DFT code (PAW, 480 eV, dipole correction) relaxed up to 6 Å on each side of the interface, and the same atoms of each slab alone, for up to three pairs of endings. The values are those of the pair with the highest work of separation less the cost of its two cuts, which is the potential's less what the bare slabs gain in DFT. Band edges are those of the unstrained bulk crystals in HSE06, plus any spin–orbit shift from r²SCAN in VASP, lined up by the atoms' potentials in each slab's middle, and followed to the interface along any field there.", "check_against_measurements": {"summary": "The valence offsets were compared with published measurements on 103 pairs, whatever face was measured, and the conduction offsets on 40, many of them derived from measured gaps. They were 0.91 and 0.93 eV off (root mean square). Half of the valence offsets were within 0.38 eV, but 19 missed by over 1 eV, and the worst by 3.9 eV. Sorted afterwards, those with a face that is said to be made neutral by a partly filled plane, or with a warning of a field, did no better than predicting no change, and those with a gap of over 6 eV were about 1.2 eV off. The work and the dipole are unchecked. About a fifth of the library was added after this comparison: most of its magnets, ordered alloys and semimetals, every crystal of over 24 atoms, and those with Pr, Nd or a noble gas.", "properties": {"valence offset": {"bar": "missed, with a mean error in a change of 0.92 eV, against a bar of 0.35 and 1.76 for predicting no change", "least_change_taken_as_resolved": "0.95 eV"}, "conduction offset": {"bar": "missed, with a mean error in a change of 0.70 eV, against a bar of 0.35 and 1.42 for predicting no change", "least_change_taken_as_resolved": "0.95 eV"}}}, "known_limit": "Our DFT code often warns that a k-mesh, which is shifted off Γ, lacks the crystal's symmetry. For 107 bulk crystals with that warning, the HSE06 gaps were within 0.1 eV of VASP's. Its effect on the slabs is untested.", "warnings": ["HSE06 can miss a magnet's gap by over 1 eV. It makes those of iron(III)'s and chromium(III)'s oxides too wide, and those of manganese(II)'s compounds too narrow.", "Nothing tests how far the two crystals would react in time, or whether this interface could be grown. Other faces, endings or oxygen contents can give very different values."], "caution": "Some of these results are doubtful; see the notes after them.", "substrate": {"formula": "RbMnF3", "space_group": "Pm-3m", "lattice_lengths_A": [4.2, 4.2, 4.2], "face": "(111)", "cells_in_the_ending": 2, "outer_planes_before_relaxing": "F₂, Mn₂ at 1.2 Å, Rb₂F₆ at 2.4 Å", "on_the_relaxed_bare_face": "each element's outermost atom lies at a depth of 0.0 Å for F, 1.1 Å for Mn and 2.1 Å for Rb", "space_group_note": "The group is that without the spins. The cell was relaxed in a magnetic order of lower symmetry.", "hse06_gap_eV": 5.49, "r2scan_rvv10_gap_without_spin_orbit_coupling_eV": 3.63, "spin_orbit_coupling_included": false, "bare_ionisation_energy_eV": 7.48, "bare_electron_affinity_eV": 2.0}, "film": {"formula": "Ca2Pt3O8", "space_group": "R-3m", "lattice_lengths_A": [6.228, 6.228, 15.309], "face": "(0001)", "cells_in_the_ending": 1, "outer_planes_before_relaxing": "Ca, O₄ at 1.2 Å, Pt₃ at 2.2 Å", "on_the_relaxed_bare_face": "each element's outermost atom lies at a depth of 0.0 Å for Ca, 0.9 Å for O and 2.1 Å for Pt", "note": "The lattice lengths are the unstrained crystal's, and the bare levels the strained film's.", "hse06_gap_eV": 2.96, "r2scan_rvv10_gap_without_spin_orbit_coupling_eV": 1.42, "spin_orbit_coupling_included": true, "bare_ionisation_energy_eV": 3.14, "bare_electron_affinity_eV": 0.18}, "fit": "2 cells of Ca₂Pt₃O₈(0001) on 2 of RbMnF₃(111), with [1-210] along [1-10], in 61.1 Å² and 210 atoms; the film is strained by −4.6% and −4.6% in the plane and +5.2% along its normal", "values": {"valence_offset_eV": 1.0, "conduction_offset_eV": -1.53, "work_of_separation_J_per_m2": 1.53, "shortest_distance_across_A": 2.19, "interface_dipole_eV": -3.34, "alignment": "straddling (type I), with the lower conduction edge in Ca₂Pt₃O₈ and the higher valence edge in Ca₂Pt₃O₈"}, "standard_errors": {}, "definitions": {"valence_offset_eV": "The film's valence edge less the substrate's.", "conduction_offset_eV": "The film's conduction edge less the substrate's.", "work_of_separation_J_per_m2": "The energy to part the interface into two relaxed slabs, with the film still strained.", "shortest_distance_across_A": "The shortest distance between an atom of the substrate and one of the film.", "interface_dipole_eV": "How far joining raises the film's levels against the substrate's, from where a common vacuum level puts them."}, "search": ["the learned potential PET-MAD, with D3's dispersion, relaxed 32 placings of 2 pairs of endings, and has a work of separation of 1.62 J/m² for this one", "RbMnF₃(111) is made neutral by a partly filled outer plane, and ends, before relaxing and in 2 cells of its face, in F₂, Mn₂ at 1.2 Å, Rb₂F₆ at 2.4 Å", "Ca₂Pt₃O₈ ends, before relaxing and in one cell of its face, in Ca, O₄ at 1.2 Å, Pt₃ at 2.2 Å", "the potential has no spin, and was given Zn in place of Mn"], "other_endings": ["in the same DFT with RbMnF₃ ending in Rb₂F₄, Mn₂ at 1.2 Å, Rb₂F₆ at 2.4 Å, which ranks 0.38 J/m² behind: valence offset +2.29 eV, conduction offset −0.23 eV, dipole −0.45 eV and work of separation 1.19 J/m², with a bare ionisation energy of 5.89 eV for RbMnF₃ and Ca–F nearest across (its joined cell's furthest atom, of Ca, moved 0.29 Å)"], "bonding": "shortest distance across 2.19 Å (O–Mn, the film's atom first); contacts within 1.17 times their covalent radii and 0.7 Å of both atoms' shortest: O–Mn 9.8 per nm² at 2.19–2.25 Å, Ca–F 13.1 per nm² at 2.23–2.54 Å", "magnetism": ["bulk RbMnF₃ is antiferromagnetic, with 4.6 µB on Mn, which came lowest from 4 collinear starts in VASP's r²SCAN before it was relaxed, by 14 meV for each magnetic atom; longer and non-collinear orders weren't tried, and the real crystal's may differ", "in our DFT code's spheres, which differ from VASP's, its magnetic atoms nearest the interface have 4.1 µB on Mn, against 3.8 µB on Mn at the bare face; inside the slab they have 4.1 to 4.2 µB on Mn", "RbMnF₃'s cells are counted as magnetic ones, and its slab's moments needn't cancel", "RbMnF₃'s edges leave out spin–orbit coupling", "with spins started as in the bulk, the joined cell has 0.0 µB, and its parts 0.0"], "moments_of_the_structures_atoms_bohr_magnetons": [0.07, 0.07, 0.0, 0.07, 0.07, 0.0, 3.88, 3.88, 0.0, -0.0, -0.0, 0.01, 0.0, -0.0, -0.0, 0.01, -4.08, -4.08, 0.0, 0.0, -0.0, 0.0, 0.0, 0.0, -0.0, 0.0, 4.12, 4.12, -0.0, -0.0, -0.0, -0.0, -0.0, -0.0, -0.0, -0.0, -4.2, -4.2, -0.0, -0.0, -0.0, 0.0, -0.0, -0.0, 0.0, 0.0, 4.2, 4.2, 0.0, -0.0, -0.0, -0.0, 0.0, -0.0, -0.0, -0.0, -4.18, -4.18, 0.0, 0.0, 0.0, 0.0, 0.0, 0.0, 0.0, 0.0, 4.11, 4.11, -0.0, 0.04, 0.01, 0.01, -0.0, 0.04, 0.01, 0.01, -4.08, -4.08, -0.04, -0.04, 0.0, 0.0, -0.0, 0.0, 0.0, -0.0, 0.0, -0.0, -0.0, -0.0, -0.0, -0.0, 0.0, 0.0, -0.0, -0.0, -0.0, 0.0, 0.0, 0.0, -0.0, -0.0, 0.0, 0.0, 0.0, 0.0, 0.0, -0.0, -0.0, -0.0, -0.0, -0.0, 0.0, 0.0, 0.0, 0.0, 0.0, 0.0, -0.0, 0.0, 0.0, 0.0, -0.0, -0.0, -0.0, 0.0, -0.0, 0.0, 0.0, 0.0, -0.0, -0.0, -0.0, -0.0, -0.0, -0.0, -0.0, -0.0, -0.0, -0.0, -0.0, -0.04, -0.04, -0.02, -0.0, -0.0, 0.0, 0.0, 0.0, 0.0, 0.0, 0.0, 0.0, -0.0, -0.0, -0.0, -0.0, -0.0, -0.0, -0.0, -0.0, -0.0, -0.0, 0.0, 0.0, -0.0, 0.0, 0.0, 0.0, -0.0, -0.0, -0.0, -0.0, -0.0, -0.0, 0.0, -0.0, 0.0, 0.0, 0.0, 0.0, 0.0, 0.0, -0.0, 0.0, 0.0, 0.0, -0.0, -0.0, -0.0, 0.0, -0.0, 0.0, 0.0, 0.0, -0.0, -0.0, -0.0, -0.0, -0.0, -0.0, -0.0, -0.0, -0.0, -0.0, -0.0, -0.04, -0.04, -0.02, -0.0], "structure": {"cell_A": [[-2.97, 5.144, 0.0], [-8.91, -5.144, 0.0], [0.0, 0.0, 60.48]], "symbols": "F F Rb F F Rb Mn Mn Rb F F F Rb F F F Mn Mn F F F Rb F F F Rb Mn Mn Rb F F F Rb F F F Mn Mn F F F Rb F F F Rb Mn Mn Rb F F F Rb F F F Mn Mn F F F Rb F F F Rb Mn Mn Rb F F F Rb F F F Mn Mn F F Ca O O O O Pt Pt Pt O O O O Ca Ca O O O O Pt Pt Pt O O O O Ca Ca O O O O Pt Pt Pt O O O O Ca Ca O O O O Pt Pt Pt O O O O Ca Ca O O O O Pt Pt Pt O O O O Ca Ca O O O O Pt Pt Pt O O O O Ca Ca O O O O Pt Pt Pt O O O O Ca Ca O O O O Pt Pt Pt O O O O Ca Ca O O O O Pt Pt Pt O O O O Ca Ca O O O O Pt Pt Pt O O O O Ca", "substrate_atoms": 80, "positions_from_the_learned_potential_A": [[-7.21, -2.53, 8.07], [-8.77, 0.17, 8.06], [-2.99, 5.13, 7.91], [-4.23, 2.62, 8.07], [-2.83, 0.17, 8.07], [-5.96, -0.01, 7.91], [-6.05, -3.49, 9.24], [-3.08, 1.65, 9.24], [-5.88, 3.46, 10.19], [-7.36, 0.95, 10.27], [-5.83, -1.7, 10.28], [-10.44, 0.83, 10.38], [-8.85, -1.68, 10.19], [-1.42, 0.95, 10.27], [-2.86, 3.44, 10.28], [-4.5, 0.83, 10.38], [-2.98, 5.14, 11.49], [-5.95, -0.0, 11.49], [-4.45, -0.86, 12.63], [-5.94, 1.72, 12.64], [-1.48, -0.86, 12.58], [-8.89, 1.72, 12.67], [-10.38, -0.86, 12.64], [-8.91, -3.42, 12.64], [-7.42, -0.86, 12.58], [-2.95, 1.72, 12.67], [-5.94, 3.43, 13.75], [-8.91, -1.71, 13.75], [-2.97, 5.14, 14.96], [-4.45, 2.57, 14.96], [-2.97, -0.0, 14.96], [-7.42, 2.57, 14.96], [-5.94, 0.0, 14.96], [-7.42, -2.57, 14.96], [-8.91, 0.0, 14.96], [-1.48, 2.57, 14.96], [-5.94, -3.43, 16.17], [-2.97, 1.71, 16.17], [-1.48, 0.86, 17.39], [-2.97, 3.43, 17.39], [-10.39, 0.86, 17.39], [-5.94, 3.43, 17.39], [-7.42, 0.86, 17.39], [-5.94, -1.71, 17.39], [-4.45, 0.86, 17.39], [-8.91, -1.71, 17.39], [-2.97, 5.14, 18.6], [-5.94, 0.0, 18.6], [-5.94, -3.43, 19.81], [-10.39, -0.86, 19.81], [-8.91, -3.43, 19.81], [-4.45, 4.29, 19.81], [-2.97, 1.71, 19.81], [-4.45, -0.86, 19.81], [-5.94, 1.71, 19.81], [-7.42, -0.86, 19.81], [-2.96, -1.71, 20.89], [-8.9, -1.71, 20.89], [-7.39, -2.65, 22.18], [-8.96, -0.05, 22.13], [-4.43, -2.54, 22.04], [-2.95, 5.08, 22.28], [-4.42, 2.5, 22.18], [-3.02, -0.05, 22.13], [-10.37, -2.53, 22.04], [-5.92, -0.06, 22.28], [-8.83, 1.72, 23.16], [-2.89, 1.72, 23.16], [-5.97, 3.17, 24.41], [-7.52, 0.92, 24.28], [-5.95, -2.18, 24.73], [-10.51, 0.47, 25.13], [-8.93, -1.97, 24.41], [-1.58, 0.92, 24.28], [-2.98, 2.97, 24.74], [-4.57, 0.47, 25.13], [-2.81, 4.78, 26.44], [-5.78, -0.36, 26.44], [-1.71, -0.69, 26.08], [-7.65, -0.69, 26.09], [-8.53, -2.04, 52.57], [-10.16, -1.11, 51.64], [-8.53, -3.91, 51.63], [-3.94, 4.04, 51.63], [-2.59, 1.39, 51.58], [-2.59, 3.1, 50.5], [-10.02, 0.53, 50.5], [-1.11, 0.53, 50.5], [-11.5, -0.33, 49.43], [-3.95, 2.17, 49.35], [-2.59, -0.18, 49.35], [-10.14, -2.97, 49.35], [-8.53, -2.04, 48.08], [-2.59, 1.39, 47.56], [-4.2, 2.33, 46.3], [-2.59, -0.49, 46.31], [-9.88, -2.81, 46.3], [-11.5, -0.32, 46.19], [-8.53, -3.75, 45.14], [-4.07, 3.97, 45.14], [-10.01, -1.18, 45.14], [-8.53, -2.03, 44.09], [-0.97, 0.46, 43.98], [-2.59, 3.28, 43.98], [-10.14, 0.46, 43.98], [-2.59, 1.4, 42.74], [-11.5, -0.32, 42.18], [-1.23, 0.62, 40.93], [-2.59, 2.94, 40.94], [-3.94, 0.62, 40.93], [-5.56, 3.11, 40.82], [-2.59, -0.32, 39.77], [-10.01, -2.89, 39.77], [-4.07, 2.25, 39.77], [-2.59, 1.4, 38.72], [-9.88, -1.26, 38.61], [-8.53, -3.58, 38.61], [-4.2, 3.89, 38.61], [-11.5, -0.32, 37.37], [-8.53, -2.03, 36.81], [-10.14, -1.1, 35.56], [-8.53, -3.92, 35.57], [-3.94, 4.05, 35.56], [-2.59, 1.4, 35.45], [-2.59, 3.11, 34.4], [-10.01, 0.54, 34.4], [-1.1, 0.54, 34.4], [-11.5, -0.32, 33.35], [-3.94, 2.17, 33.24], [-2.59, -0.15, 33.24], [-10.14, -2.97, 33.24], [-8.52, -2.02, 31.98], [-2.6, 1.41, 31.45], [-4.18, 2.37, 30.2], [-2.63, -0.46, 30.19], [-9.9, -2.78, 30.23], [-11.54, -0.31, 30.12], [-8.55, -3.72, 29.09], [-4.11, 4.01, 29.03], [-10.06, -1.16, 29.04], [-8.57, -2.04, 28.01], [-1.01, 0.58, 27.97], [-2.62, 3.29, 27.82], [-10.23, 0.46, 27.88], [-2.72, 1.28, 26.43], [-5.56, 3.11, 52.57], [-4.22, -1.11, 51.64], [-5.56, 1.23, 51.63], [-6.91, -1.1, 51.63], [-8.53, 1.39, 51.58], [-5.56, -2.04, 50.5], [-4.08, 0.53, 50.5], [-7.05, 0.53, 50.5], [-5.56, -0.33, 49.43], [-6.92, -2.98, 49.35], [-8.53, -0.18, 49.35], [-7.17, 2.17, 49.35], [-5.56, 3.1, 48.08], [-8.53, 1.39, 47.56], [-7.17, -2.81, 46.3], [-8.53, -0.49, 46.31], [-6.91, 2.33, 46.3], [-5.56, -0.32, 46.19], [-5.56, 1.4, 45.14], [-7.04, -1.18, 45.14], [-4.07, -1.18, 45.14], [-5.56, 3.11, 44.09], [-6.91, 0.46, 43.98], [-5.56, -1.86, 43.98], [-4.2, 0.46, 43.98], [-8.53, 1.4, 42.74], [-5.56, -0.32, 42.18], [-7.17, 0.62, 40.93], [-5.56, -2.2, 40.94], [-9.88, 0.62, 40.93], [-8.53, -2.03, 40.82], [-8.53, -0.32, 39.77], [-7.04, 2.25, 39.77], [-7.04, -2.89, 39.77], [-8.53, 1.4, 38.72], [-3.94, -1.26, 38.61], [-5.56, 1.57, 38.61], [-7.17, -1.26, 38.61], [-5.56, -0.32, 37.37], [-5.56, 3.11, 36.81], [-4.2, -1.1, 35.56], [-5.56, 1.23, 35.57], [-6.91, -1.1, 35.56], [-8.53, 1.4, 35.45], [-5.56, -2.03, 34.4], [-4.07, 0.54, 34.4], [-7.04, 0.54, 34.4], [-5.56, -0.32, 33.35], [-6.91, -2.97, 33.24], [-8.53, -0.15, 33.24], [-7.17, 2.17, 33.24], [-5.55, 3.12, 31.98], [-8.54, 1.41, 31.45], [-7.15, -2.77, 30.2], [-8.57, -0.46, 30.19], [-6.93, 2.37, 30.23], [-5.6, -0.31, 30.12], [-5.58, 1.43, 29.09], [-7.08, -1.14, 29.03], [-4.12, -1.16, 29.04], [-5.6, 3.11, 28.01], [-6.95, 0.58, 27.97], [-5.59, -1.85, 27.82], [-4.29, 0.46, 27.88], [-8.66, 1.28, 26.43]], "relaxed_positions_A": [[-7.21, -2.53, 8.07], [-8.77, 0.17, 8.06], [-2.99, 5.13, 7.91], [-4.23, 2.62, 8.07], [-2.83, 0.17, 8.07], [-5.96, -0.01, 7.91], [-6.05, -3.49, 9.24], [-3.08, 1.65, 9.24], [-5.88, 3.46, 10.19], [-7.36, 0.95, 10.27], [-5.83, -1.7, 10.28], [-10.44, 0.83, 10.38], [-8.85, -1.68, 10.19], [-1.42, 0.95, 10.27], [-2.86, 3.44, 10.28], [-4.5, 0.83, 10.38], [-2.98, 5.14, 11.49], [-5.95, -0.0, 11.49], [-4.45, -0.86, 12.63], [-5.94, 1.72, 12.64], [-1.48, -0.86, 12.58], [-8.89, 1.72, 12.67], [-10.38, -0.86, 12.64], [-8.91, -3.42, 12.64], [-7.42, -0.86, 12.58], [-2.95, 1.72, 12.67], [-5.94, 3.43, 13.75], [-8.91, -1.71, 13.75], [-2.97, 5.14, 14.96], [-4.45, 2.57, 14.96], [-2.97, 0.0, 14.96], [-7.42, 2.57, 14.96], [-5.94, 0.0, 14.96], [-7.42, -2.57, 14.96], [-8.91, 0.0, 14.96], [-1.48, 2.57, 14.96], [-5.94, -3.43, 16.17], [-2.97, 1.71, 16.17], [-1.48, 0.86, 17.39], [-2.97, 3.43, 17.39], [-10.39, 0.86, 17.39], [-5.94, 3.43, 17.39], [-7.42, 0.86, 17.39], [-5.94, -1.71, 17.39], [-4.45, 0.86, 17.39], [-8.91, -1.71, 17.39], [-2.97, 5.14, 18.6], [-5.94, 0.0, 18.6], [-5.94, -3.43, 19.81], [-10.39, -0.86, 19.81], [-8.91, -3.43, 19.81], [-4.45, 4.29, 19.81], [-2.97, 1.71, 19.81], [-4.45, -0.86, 19.81], [-5.94, 1.71, 19.81], [-7.42, -0.86, 19.81], [-2.97, -1.72, 21.0], [-8.91, -1.72, 21.0], [-7.41, -2.61, 22.25], [-8.94, -0.02, 22.24], [-4.53, -2.56, 22.15], [-2.97, 5.12, 22.34], [-4.44, 2.53, 22.25], [-3.0, -0.02, 22.24], [-10.47, -2.56, 22.15], [-5.94, -0.02, 22.34], [-8.9, 1.69, 23.47], [-2.96, 1.69, 23.47], [-5.94, 3.28, 24.44], [-7.3, 1.03, 24.54], [-5.77, -1.92, 24.97], [-10.26, 0.78, 24.99], [-8.91, -1.86, 24.44], [-1.36, 1.03, 24.54], [-2.8, 3.23, 24.96], [-4.32, 0.78, 24.99], [-2.85, 4.87, 26.41], [-5.82, -0.28, 26.41], [-1.87, -0.64, 26.23], [-7.81, -0.64, 26.23], [-8.55, -1.98, 52.67], [-10.18, -1.05, 51.73], [-8.55, -3.85, 51.72], [-3.95, 4.1, 51.73], [-2.61, 1.45, 51.67], [-2.61, 3.16, 50.59], [-10.04, 0.59, 50.59], [-1.12, 0.59, 50.59], [-11.52, -0.27, 49.53], [-3.97, 2.23, 49.44], [-2.61, -0.12, 49.44], [-10.16, -2.91, 49.44], [-8.55, -1.98, 48.18], [-2.61, 1.45, 47.65], [-4.22, 2.39, 46.4], [-2.61, -0.43, 46.4], [-9.9, -2.75, 46.4], [-11.51, -0.26, 46.29], [-8.54, -3.69, 45.24], [-4.09, 4.03, 45.24], [-10.03, -1.12, 45.24], [-8.55, -1.97, 44.18], [-0.99, 0.52, 44.07], [-2.6, 3.34, 44.07], [-10.16, 0.52, 44.08], [-2.6, 1.46, 42.83], [-11.51, -0.26, 42.27], [-1.25, 0.68, 41.03], [-2.61, 3.0, 41.04], [-3.96, 0.68, 41.03], [-5.57, 3.17, 40.92], [-2.6, -0.26, 39.87], [-10.03, -2.83, 39.87], [-4.09, 2.31, 39.87], [-2.61, 1.46, 38.81], [-9.9, -1.2, 38.7], [-8.54, -3.52, 38.7], [-4.22, 3.95, 38.71], [-11.51, -0.26, 37.46], [-8.54, -1.97, 36.9], [-10.16, -1.04, 35.66], [-8.55, -3.86, 35.67], [-3.96, 4.11, 35.66], [-2.6, 1.46, 35.55], [-2.6, 3.17, 34.5], [-10.03, 0.6, 34.5], [-1.12, 0.6, 34.5], [-11.52, -0.26, 33.45], [-3.96, 2.23, 33.33], [-2.6, -0.09, 33.33], [-10.16, -2.91, 33.34], [-8.54, -1.95, 32.1], [-2.61, 1.47, 31.55], [-4.2, 2.42, 30.29], [-2.66, -0.39, 30.28], [-9.91, -2.72, 30.33], [-11.57, -0.27, 30.21], [-8.57, -3.68, 29.19], [-4.14, 4.05, 29.14], [-10.09, -1.12, 29.14], [-8.6, -2.0, 28.14], [-1.04, 0.63, 28.07], [-2.66, 3.33, 27.95], [-10.29, 0.5, 27.93], [-2.7, 1.38, 26.67], [-5.58, 3.17, 52.67], [-4.24, -1.05, 51.73], [-5.58, 1.29, 51.72], [-6.92, -1.04, 51.73], [-8.55, 1.45, 51.67], [-5.58, -1.98, 50.59], [-4.1, 0.59, 50.59], [-7.06, 0.59, 50.59], [-5.58, -0.27, 49.53], [-6.94, -2.92, 49.44], [-8.55, -0.12, 49.44], [-7.19, 2.23, 49.44], [-5.58, 3.16, 48.18], [-8.55, 1.45, 47.65], [-7.19, -2.75, 46.4], [-8.55, -0.43, 46.4], [-6.93, 2.39, 46.4], [-5.57, -0.26, 46.29], [-5.57, 1.46, 45.24], [-7.06, -1.12, 45.24], [-4.09, -1.12, 45.24], [-5.58, 3.17, 44.18], [-6.93, 0.52, 44.07], [-5.57, -1.8, 44.07], [-4.22, 0.52, 44.08], [-8.54, 1.46, 42.83], [-5.57, -0.26, 42.27], [-7.19, 0.68, 41.03], [-5.58, -2.14, 41.04], [-9.9, 0.68, 41.03], [-8.54, -1.97, 40.92], [-8.54, -0.26, 39.87], [-7.06, 2.31, 39.87], [-7.06, -2.83, 39.87], [-8.55, 1.46, 38.81], [-3.96, -1.2, 38.7], [-5.57, 1.63, 38.7], [-7.19, -1.2, 38.71], [-5.57, -0.26, 37.46], [-5.57, 3.17, 36.9], [-4.22, -1.04, 35.66], [-5.58, 1.29, 35.67], [-6.93, -1.04, 35.66], [-8.54, 1.46, 35.55], [-5.57, -1.97, 34.5], [-4.09, 0.6, 34.5], [-7.06, 0.6, 34.5], [-5.58, -0.26, 33.45], [-6.93, -2.91, 33.33], [-8.54, -0.09, 33.33], [-7.19, 2.23, 33.34], [-5.57, 3.19, 32.1], [-8.55, 1.47, 31.55], [-7.17, -2.72, 30.29], [-8.6, -0.39, 30.28], [-6.94, 2.43, 30.33], [-5.63, -0.27, 30.2], [-5.6, 1.47, 29.19], [-7.11, -1.09, 29.14], [-4.15, -1.12, 29.14], [-5.63, 3.14, 28.14], [-6.98, 0.63, 28.07], [-5.63, -1.82, 27.96], [-4.35, 0.5, 27.93], [-8.64, 1.38, 26.67]], "largest_force_eV_per_A": 0.178}, "notes_on_the_results": {"warnings": ["RbMnF₃'s bare levels, and so the dipole, are those of its partly filled plane, and may be far from a real surface's. So may the line-up, where the crystals hardly bond.", "In the slab of Ca₂Pt₃O₈, the elements' potentials have shifted from the bulk's by amounts that differ by 0.26 eV, and their mean places its edges.", "The crystals have begun to react or mix, and the values include that. These atoms have lost at least half of their shortest bonds to their own crystal, and are bonded to the other: 1 F of RbMnF₃ (from Mn to Ca)."]}, "run_times": ["structure search with the learned potential PET-MAD and D3 (210 atoms): 548 s on 16 vCPUs (Intel Xeon).", "r²SCAN+rVV10 potentials and edges of a bulk crystal in our DFT code, 2 runs (10 to 13 atoms): 8 to 14 s each on 16 vCPUs (Intel Xeon).", "HSE06 band edges of a bulk crystal in our DFT code, 2 runs (10 to 13 atoms): 10 to 15 s each on 16 vCPUs (AMD EPYC).", "r²SCAN+rVV10 relaxation of a slab in our DFT code, 4 runs (210 atoms): 1,125 to 3,761 s each on 60 vCPUs (Intel Xeon).", "r²SCAN+rVV10 single point of a slab in our DFT code, 2 runs (210 atoms): 369 to 467 s each on 60 vCPUs (Intel Xeon).", "r²SCAN+rVV10 relaxation of a slab in our DFT code, 3 runs (80 to 130 atoms): 228 to 1,300 s each on 16 vCPUs (Intel Xeon).", "r²SCAN+rVV10 single point of a slab in our DFT code, 3 runs (80 to 130 atoms): 145 to 285 s each on 16 vCPUs (Intel Xeon)."]}